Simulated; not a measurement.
{"property": "ideal tensile strength", "host": "V", "host_structure": "bcc", "load": "tension along [1 1 0]", "series": ["Ideal strengths of bcc V", "The ideal strength of bcc crystals in tension along [1 1 0]"], "definition": "The crystal is stretched along [1 1 0], which is z, with its atoms and the other five stresses relaxed. The x axis is along [0 0 1]. The ideal strength is the first peak of the true stress against the engineering strain, along a path that keeps the cell's periodicity and the symmetry that the load leaves. It is an upper bound for a crystal with no defects, and real ones usually fail far below it.", "method": "r²SCAN, PBEsol and RPBE each relaxed the crystal and followed its own path, in VASP 6.6.1 (a patched build), in a cell of 1 atom with 21,952 k-points and Methfessel–Paxton smearing of 0.16 eV. All values are from plane waves to 600 eV and the PAW dataset V_sv_GW. Stresses were corrected for the basis's Pulay stress. An optimiser of ours relaxed whatever the load's symmetry leaves free, until what was left should change the stress by about 1% or 0.02 GPa, though a point, even the peak, can be some 6% high where the crystal is about to give way. The highest point was then nudged, within that symmetry, and relaxed again more tightly. A fall of under 2% or 0.12 GPa isn't counted as a peak. The peak is the highest calculated point, so its strain can be off by half a step, and its stress can be about 2% low. The runs had no spin, and at the highest stress a start from parallel moments found no lower state. r²SCAN's path was tested near its highest stress, and further back if it was unstable there. The test took the phonons by finite displacements (Phonopy), at the 32 wavevectors of a supercell of 32 atoms with 216 k-points, and long waves in every direction from the elastic constants under that stress. It misses instabilities at other wavevectors, and any that has healed by that strain. Wavevectors are in the conventional cell's reciprocal vectors. There is no spin–orbit coupling, zero-point motion or temperature.", "known_errors": "On the cases calculated so far, the main method missed its check against published measurements, most of them taken from abstracts or at second hand: the limit in tension should be at least the strength of the best whiskers, nanowires and sheets, and was 2.4 times that at the median of 31 axes. But it was over 10% below in 5, mostly fcc metals along [1 1 0], whose measurements are themselves doubtful. Over all, the order was right in 84% of the pairs whose measurements differ by over 30%. In a sample of cases, a finer k-mesh with less smearing moved most peaks by under 1%, but several metals' by up to 7%. Where a curve pauses, the mesh can also decide whether that pause counts as the first peak, and so change the value severalfold. Single points in a second code, our DFT code, on the same structures gave most peak stresses within 2%, and all over 1 GPa within 6%. A metal's first slope is less certain than its peak. ", "doubts": ["Some of these results are doubtful; see the notes after them."], "strain_at_the_peak_percent": {"PBEsol": 40.0, "RPBE": 35.0}, "how_the_path_ends": {"r2SCAN": "The stress falls steeply or the crystal gives way between the peak and a strain of 3.4%. It then rises again, to at least 1.78 GPa at a strain of 5.0%.", "PBEsol and RPBE": "The stress passes through a smooth peak."}, "earlier_instability": "In r²SCAN the path becomes unstable at about 1.29% strain and 0.72 GPa, which is 48% of its highest stress, by a long elastic wave that runs along about (0, -1, 0) in x, y and z and moves the atoms along (1, 0, 0). Beyond that the crystal would leave this path. It may fail there, or turn into a less symmetric form that carries more, which wasn't followed.", "peak_stress_over_modulus_under_this_load_r2SCAN": 0.03, "unstrained_crystal": {"space_group": "Im-3m (229)", "conventional_cell_to_which_the_indices_refer": {"r2SCAN": {"a_ang": 2.982}, "PBEsol": {"a_ang": 2.959}, "RPBE": {"a_ang": 3.02}}, "modulus_under_this_load_from_the_elastic_constants_r2SCAN_GPa": 49, "the_same_from_a_parabola_through_the_path's_first_three_points_r2SCAN_GPa": 45, "structure_r2SCAN": {"cell_ang": [[1.491, -2.109, 0.0], [1.491, 2.109, 0.0], [-1.491, 0.0, 2.109]], "atoms_ang": ["V 0.000 0.000 0.000"]}}, "path_r2SCAN": {"columns": ["strain_percent", "stress_GPa", "energy_meV_per_atom", "volume_change_percent", "strain_along_x_percent", "strain_along_y_percent", "the_V–V_bond_that_stretches_most_ang"], "rows": ["0.0 | 0.03 | 0.0 | 0.0 | 0.0 | 0.0 | 2.583", "1.0 | 0.54 | 0.3 | 0.1 | -0.1 | -0.8 | 2.6", "1.75 | 1.0 | 0.7 | 0.1 | -0.1 | -1.5 | 2.612", "2.1 | 1.24 | 1.1 | 0.2 | -0.1 | -1.8 | 2.619", "2.5 | 1.41 | 1.5 | 0.2 | -0.1 | -2.2 | 2.626", "3.4 | 1.37 | 2.5 | 0.2 | 0.2 | -3.3 | 2.644"]}, "tests_of_stability_r2SCAN": {"columns": ["strain_percent", "lowest_phonon", "stiffness_of_the_softest_long_wave_GPa"], "rows": ["1.0 | 1.93 THz at q = (0.25, -0.25, 0.25) | 3.2", "1.75 | 1.56 THz at q = (0.25, -0.25, 0.25) | -5.1", "2.1 | 1.44 THz at q = (0.25, -0.25, 0.25) | -9.6", "3.1 | 1.45 THz at q = (0.25, -0.25, 0.25) | -23.2"]}, "path_RPBE_strain_percent_and_stress_GPa": "0.0 0.01; 1.0 0.81; 2.5 2.16; 5.0 3.58; 7.5 6.46; 10.0 9.88; 12.5 13.9; 15.0 17.9; 17.5 21.3; 20.0 24.3; 22.5 26.6; 25.0 28.4; 27.5 29.8; 30.0 31.0; 32.5 31.7; 35.0 32.0; 37.5 32.0; 40.0 31.8; 42.5 31.6; 45.0 31.3", "at_the_highest_stress_r2SCAN": {"space_group": "Fmmm (69)", "stresses_xx_yy_zz_yz_xz_xy_GPa_tension_positive": [-0.01, 0.0, 1.48, 0.0, 0.0, 0.0], "bonds_in_the_cell_with_their_lengths_unstrained_and_here_ang": ["2 V–V: 2.58 to 2.64", "2 V–V: 2.98 to 2.99", "1 V–V: 2.98 to 2.98", "2 V–V: 2.58 to 2.53"], "structure": {"cell_ang": [[1.492, -2.049, 0.0], [1.492, 2.049, 0.0], [-1.492, 0.0, 2.175]], "atoms_ang": ["V 0.000 0.000 0.000"]}}, "notes_on_the_results": {"doubts": ["The peak in r²SCAN is under 1.5 GPa. The k-mesh can move a metal's stress by a few tenths of a GPa, so it is rough, and may be a ripple that hides a later peak.", "The functionals peak at very different strains, so they may not fail in the same way."]}, "run_times": ["r²SCAN relaxation of the crystal, in VASP (1 atoms): 235 s on 16 vCPUs (AMD EPYC).", "r²SCAN relaxations along the path, in VASP (1 atoms): 1,261 s on 16 vCPUs (AMD EPYC).", "r²SCAN single point at the peak, and a trial of moments, in VASP (1 atoms): 541 s on 16 vCPUs (AMD EPYC).", "r²SCAN phonons and stiffness of the unstrained crystal, in VASP (32 atoms): 3,029 s on 32 vCPUs (AMD EPYC).", "r²SCAN phonons and stiffness of the strained crystal, in VASP, 4 runs (32 atoms): 3,658 to 6,637 s each on 32 vCPUs (AMD EPYC, Intel Xeon).", "PBEsol relaxation of the crystal, in VASP (1 atoms): 21 s on 16 vCPUs (Intel Xeon).", "PBEsol relaxations along the path, in VASP (1 atoms): 1,230 s on 16 vCPUs (AMD EPYC).", "RPBE relaxation of the crystal, in VASP (1 atoms): 32 s on 16 vCPUs (AMD EPYC).", "RPBE relaxations along the path, in VASP (1 atoms): 1,133 s on 16 vCPUs (AMD EPYC)."]}